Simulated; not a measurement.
{"reaction": "B(CH3)3 + CH3OH → B(CH3)2(OCH3) + CH4", "what": "Protolysis in the gas: the CH3O of CH3OH takes the place of CH3 on B, and that leaves with its H.", "about": "One reaction of two uncharged molecules in the gas. The first is a precursor for atomic layer or chemical vapour deposition, a fragment of one or the product of its earlier exchanges, and the other a co-reactant, etchant, by-product or radical that it may meet. Such reactions run where doses overlap, and are only analogues of those on a surface. The reaction was listed by rule, so the same pair may react faster in another way, and its molecules may never have been made. Each is taken as a monomer, though some, such as BH3 and many of Al's, dimerise. Formulas show which atoms are joined, and no multiple bonds.", "method": {"program": "PySCF 2.15.1, in Gaussian basis sets with density fitting. Elements beyond Kr have scalar-relativistic core potentials, and lighter ones no relativity.", "search": "The learned potential OrbMol-v2 searched each molecule's shapes, conformers and spins. It sought the path from random guesses with the bonds half made, and by drawing the free molecules together, and followed each saddle down on both sides. Isomers of one complex are taken to interconvert freely.", "structures": "The lowest few forms of each molecule and the lowest path's saddles were relaxed in ωB97X-D3(BJ), in def2-TZVP with def2-SVP on C and H. So were that path's intermediates, and the reactants' complex and the deepest one where the potential binds them by over 34 kJ/mol, in one whole spin. That functional also gave the harmonic vibrations (by finite differences), the dipoles, the Mayer bond orders and the Hirshfeld charges, whose free atoms are spherical, spin-restricted Hartree–Fock ones.", "energies": "Single points on those structures in def2-TZVPD, with no counterpoise correction. ωB97M-V is the main method, and each molecule has the spin that is lowest in it. Open shells are unrestricted, and so is a singlet saddle, pair's complex or molecule with a partly filled d shell, where ωB97X-D3(BJ) finds that lower. Those states were tested for stability only in that functional, from which the others start. The d⁰ molecules of Cr, Ru and Os were tested too, unless a doubt says otherwise, but are taken as open shells only where all four functionals prefer that by 8 kJ/mol or more, since exact exchange favours it. Other singlet molecules are restricted and untested. r²SCAN has no exact exchange, and usually puts barriers too low. Spin–orbit coupling is left out, but for the levels of free O, OH and halogen atoms, which are from separate first-order PBE0 runs in our DFT code.", "CCSD(T)": "On restricted Hartree–Fock orbitals with a frozen core, in def2-TZVPP, plus MP2's change on going to def2-QZVPP. It isn't extrapolated to a complete basis. Transition metals' outer s and p shells, and the d shells of Ga to Br and In to I, are correlated in these valence bases with no counterpoise correction, which overbinds their saddles and complexes (by up to 26 kJ/mol, or 39%, in a few tests in MP2).", "thermal_terms": "Ideal gases at 1 bar, of rigid rotors with unscaled harmonic vibrations, each in one conformer. The entropy of modes under about 100 cm⁻¹ is damped by Grimme's formula. All the methods share these terms.", "rates": "Transition-state theory from the free reactants over each saddle, with Eckart's tunnelling. That is in series with their meeting, as hard spheres 5 Å across, and with the products' parting, by detailed balance with such a meeting (or for a single product, with its falling apart at kT/h). They're forward rates, in the limit of high pressure, with any complex in a steady state. An error of 10 kJ/mol changes one eightfold at 300 °C. The shared entropies' error can be tenfold too, and isn't in the spread."}, "known_errors": ["Against measurements on small molecules, ωB97M-V missed three of our five marks. Its reaction enthalpies are off by 7 kJ/mol on average (8%) in 27 cases with no transition metal, which passed, and by 20 (24%) in 14 with one, which missed. Its 16 rates of abstraction are off threefold on average, which passed. Its 12 other rates are off twentyfold, and their changes between like cases by 106%, which missed. The worst are its only two of transition metals: Ti(NMe2)4 with NH3 is ten million times too slow, for no known reason, and Fe(CO)4 with H2, which changes spin, 20,000 times too fast. Its 20 activation energies are off by 7 kJ/mol (42%), which missed. In that order CCSD(T), which lacks that Ti case, is off by 6%, 16%, elevenfold, eightfold and 21%. Four more cases have no calculated rate. Nearly all the rates are of silanes and germanes, and none is of Mo, W, Ru, Rh or Ir, nor of an exchange between centres, a silylation, an addition to an oxo or a transfer of O.", "In 47 random cases with a rate, most of them small, a separate search from other random starts gave one over ten times higher in 1 (2%), by 300,000 times, and over ten times lower in 2.", "DFT refines only the potential's lowest saddle for a stage, unless that fails. "], "molecules": {"B(CH3)3": {"spin": "singlet", "reacting_bonds": ["B–C 1.58 Å, order 1.19"], "charges_e": ["B +0.20"], "dipole_D": 0.02, "symmetry_number": 6}, "CH3OH": {"spin": "singlet", "reacting_bonds": ["H–O 0.96 Å, order 0.98"], "dipole_D": 1.78, "symmetry_number": 1}, "B(CH3)2(OCH3)": {"spin": "singlet", "reacting_bonds": ["B–O 1.37 Å, order 1.35"], "charges_e": ["B +0.22"], "dipole_D": 1.44, "symmetry_number": 1}, "CH4": {"spin": "singlet", "reacting_bonds": ["H–C 1.10 Å, order 1.00"], "dipole_D": 0.0, "symmetry_number": 12}}, "reaction_enthalpy_at_298_K_kJ_mol": {"ωB97M-V": -143.2, "PW6B95-D3(BJ)": -147.0, "PBE0-D3(BJ)": -138.0, "r²SCAN-D4": -145.1, "CCSD(T)": -144.9, "range": "9.0 kJ/mol, 6% of their mean size", "signs": "agree"}, "of_which_zero_point_kJ_mol": 2.3, "reaction_entropy_at_298_K_J_mol_K": -26.2, "ωB97M-V_reaction_free_energy_at_1_bar_kJ_mol": {"100 °C": -133.8, "200 °C": -131.5, "300 °C": -129.3, "400 °C": -127.1}, "paths": [{"whole_spin": "singlet", "tries": 128, "path": "The lowest found. A lower one may exist.", "stages": [{"saddle_between": "the reactants' complex and the products' complex, by descents on the potential, whose saddle is like this one", "imaginary_mode_cm-1": "1374i", "enthalpy_over_the_free_reactants_at_298_K_kJ_mol": {"ωB97M-V": 77.3, "PW6B95-D3(BJ)": 77.8, "PBE0-D3(BJ)": 68.2, "r²SCAN-D4": 62.9, "CCSD(T)": 78.7, "range": "15.8 kJ/mol, 22% of their mean size", "signs": "agree"}, "of_which_zero_point_kJ_mol": 2.5, "entropy_at_298_K_J_mol_K": -179.7, "parting": ["B–C 1.82 Å, order 0.73", "H–O 1.23 Å, order 0.43"], "forming": ["B–O 1.61 Å, order 0.68", "H–C 1.39 Å, order 0.41"], "other_bonds_between_the_two": ["B–H 1.44 Å, order 0.17"], "charge_on_the_first_reactants_atoms_e": -0.08, "structure_Å": "C 0.00 0.00 0.00; H -0.57 -0.56 0.76; H -0.54 0.94 -0.20; H 0.96 0.27 0.46; B 0.25 -0.92 -1.28; C 0.94 0.11 -2.62; H 1.85 0.26 -2.01; H 0.51 1.10 -2.80; H 1.28 -0.34 -3.56; C 1.13 -2.23 -1.13; H 1.25 -2.78 -2.08; H 0.65 -2.93 -0.42; H 2.14 -2.01 -0.74; C -2.28 -0.59 -1.83; H -2.13 0.50 -2.01; H -2.61 -0.73 -0.79; H -3.06 -0.95 -2.51; O -1.09 -1.32 -2.08; H -0.23 -0.62 -2.61"}]}], "rates": {"°C": [100, 200, 300, 400], "log10_rate_constant_cm3_per_molecule_and_s": {"ωB97M-V": [-25.9, -23.6, -22.0, -20.8], "PW6B95-D3(BJ)": [-25.9, -23.6, -22.0, -20.8], "PBE0-D3(BJ)": [-24.6, -22.6, -21.2, -20.1], "r²SCAN-D4": [-23.9, -22.0, -20.7, -19.7], "CCSD(T)": [-26.1, -23.7, -22.1, -20.9], "range": [2.2, 1.7, 1.4, 1.2]}, "ωB97M-V_log10_chance_per_collision": [-16.6, -14.3, -12.8, -11.6], "ωB97M-V_limited_at_300_°C_by": "a saddle", "ωB97M-V_tunnelling_factor_at_the_highest_saddle": [4.4, 2.3, 1.7, 1.5]}, "run_times": ["search over shapes, conformers and spins, with the learned potential OrbMol-v2, 4 runs (5 to 14 atoms): 9 to 26 s each on 4 vCPUs (AMD EPYC, Intel Xeon).", "ωB97X-D3(BJ) relaxations and vibrations, and single points in four functionals, in PySCF, 4 runs (5 to 14 atoms): 15 to 316 s each on 4 vCPUs (AMD EPYC, Intel Xeon).", "search for a reaction's path, with the learned potential OrbMol-v2, 2 runs (19 atoms): 499 to 641 s each on 16 vCPUs (AMD EPYC).", "ωB97X-D3(BJ) saddle search and vibrations, and single points in four functionals, in PySCF (19 atoms): 563 s on 8 vCPUs (Intel Xeon).", "CCSD(T) in a triple-zeta basis, and MP2 in that and a quadruple-zeta one, in PySCF (19 atoms): 1,614 s on 16 vCPUs (Intel Xeon).", "CCSD(T) in a triple-zeta basis, and MP2 in that and a quadruple-zeta one, in PySCF, 2 runs (13 to 14 atoms): 343 to 494 s each on 8 vCPUs (AMD EPYC, Intel Xeon).", "CCSD(T) in a triple-zeta basis, and MP2 in that and a quadruple-zeta one, in PySCF, 2 runs (5 to 6 atoms): 7 to 21 s each on 4 vCPUs (AMD EPYC)."]}